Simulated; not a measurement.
{"property": "ideal tensile strength", "host": "Ru", "host_structure": "hcp", "load": "tension along [0 0 0 1]", "guest": "Pd on 1 of 16 Ru sites", "cell": "Ru15Pd", "series": ["The ideal strength of hcp Ru in tension along [0 0 0 1], with a guest on 1 of 16 Ru sites", "The ideal strength of hcp Ru in tension along [0 0 0 1], by its share of Pd on Ru sites"], "definition": "The crystal is stretched along [0 0 0 1], which is z, with its atoms and the other five stresses relaxed. The x axis is along [2 -1 -1 0]. The guests form an ordered, neutral superlattice, whether or not so much would dissolve. Its planes of guests can set the peak, so a random solution's strength may be quite different. The ideal strength is the first peak of the true stress against the engineering strain, along a path that keeps the cell's periodicity and the symmetry that the load leaves. It is an upper bound for a crystal with no defects, and real ones usually fail far below it.", "method": "r²SCAN, PBEsol and RPBE each relaxed the crystal and followed its own path, in VASP 6.6.1 (a patched build), in a cell of 16 atoms with 486 k-points and Methfessel–Paxton smearing of 0.2 eV. All values are from plane waves to 600 eV and the PAW datasets Ru_sv_GW and Pd_sv_GW. Stresses were corrected for the basis's Pulay stress. An optimiser of ours relaxed whatever the load's symmetry leaves free, until what was left should change the stress by about 1% or 0.02 GPa, though a point, even the peak, can be some 6% high where the crystal is about to give way. The highest point was then nudged, within that symmetry, and relaxed again more tightly. A fall of under 2% or 0.12 GPa isn't counted as a peak. The peak is the highest calculated point, so its strain can be off by half a step, and its stress can be about 2% low. The runs had no spin. With no load, the cell was also relaxed from a shake, which found nothing over 0.015 eV lower. The pure host that it's compared with was followed in the same supercell, with only the symmetry of the guest's site, so that it too can give way by a soft phonon that those allow. The pure host's path, on its own usual k-mesh, was tested near its highest stress, and further back if it was unstable there. The test took the phonons by finite displacements (Phonopy), at the 18 wavevectors of a supercell of 36 atoms with 216 k-points, and long waves in every direction from the elastic constants under that stress. It misses instabilities at other wavevectors, and any that has healed by that strain. Wavevectors are in the conventional cell's reciprocal vectors. There is no spin–orbit coupling, zero-point motion or temperature.", "known_errors": "Values of this sort haven't been checked against measurements. In a sample of cases, a finer k-mesh with less smearing moved most peaks by under 1%, but several metals' by up to 7%. Where a curve pauses, the mesh can also decide whether that pause counts as the first peak, and so change the value severalfold. Single points in a second code, our DFT code, on the same structures gave most peak stresses within 2%, and all over 1 GPa within 6%. A metal's first slope is less certain than its peak. In tests of a metal with a guest, the finer mesh moved changes from the pure host of under 20% by up to 2 percentage points, so a smaller change means little.", "doubts": ["Some of these results are doubtful; see the notes after them."], "peak_stress_GPa": {"r2SCAN": 35.7, "PBEsol": 38.8, "RPBE": 32.0}, "agreement": "The methods span 6.8 GPa, or 19% of their mean size.", "strain_at_the_peak_percent": {"r2SCAN": 12.5, "PBEsol": 11.2, "RPBE": 12.5}, "how_the_path_ends": {"r2SCAN, PBEsol and RPBE": "The stress passes through a smooth peak."}, "earlier_instability": "Whether a distortion that the path forbids sets in earlier wasn't tested. In r²SCAN, in the pure host, the path becomes unstable at about 7.2% strain and 34.7 GPa, which is 65% of its highest stress of 53.2 in its own cell, by a soft phonon at q = (0, 0.333, 0). So the guest's cell may not reach its peak either.", "pure_host_peak_stress_on_the_same_k_points_GPa": {"r2SCAN": 45.5, "PBEsol": 47.7, "RPBE": 39.8}, "change_from_the_pure_host_percent": {"r2SCAN": -21.5, "PBEsol": -18.6, "RPBE": -19.8}, "agreement_on_the_change": "The methods agree on the sign. They span 2.9 percentage points, or 15% of their mean size.", "unstrained_crystal": {"space_group": "P-6m2 (187)", "conventional_cell_to_which_the_indices_refer_as_a_mean_over_the_supercell": {"r2SCAN": {"a_ang": 2.707, "c_ang": 4.273, "gamma": 120.0}, "PBEsol": {"a_ang": 2.695, "c_ang": 4.259, "gamma": 120.0}, "RPBE": {"a_ang": 2.739, "c_ang": 4.326, "gamma": 120.0}}, "volume_that_the_guest_adds_good_to_about_1_r2SCAN_ang3": 1.2, "structure_r2SCAN": {"cell_ang": [[5.414, 0.0, 0.0], [-2.707, 4.689, 0.0], [0.0, 0.0, 8.547]], "atoms_ang": ["Ru 1.357 0.779 3.240", "Ru 0.000 1.563 5.342", "Ru 1.357 0.779 7.443", "Ru -1.347 3.912 1.068", "Ru 0.000 3.130 3.240", "Ru -1.356 3.906 5.342", "Ru 0.000 3.130 7.443", "Ru 2.707 1.555 1.068", "Ru 4.057 0.779 3.240", "Ru 2.707 1.566 5.342", "Ru 4.057 0.779 7.443", "Ru 1.347 3.912 1.068", "Ru 2.707 3.126 3.206", "Ru 1.356 3.906 5.342", "Ru 2.707 3.126 7.478", "Pd 0.000 1.563 1.068"]}}, "path_r2SCAN": {"columns": ["strain_percent", "stress_GPa", "energy_meV_per_atom", "volume_change_percent", "strain_along_x_percent", "strain_along_y_percent", "the_Ru–Ru_bond_that_stretches_most_ang"], "rows": ["0.0 | 0.01 | 0.0 | 0.0 | 0.0 | 0.0 | 2.645", "1.0 | 5.47 | 2.3 | 0.5 | -0.2 | -0.2 | 2.659", "2.5 | 13.1 | 13.9 | 1.4 | -0.5 | -0.5 | 2.682", "5.0 | 24.2 | 52.9 | 3.0 | -1.0 | -1.0 | 2.722", "7.5 | 32.6 | 111.9 | 4.5 | -1.4 | -1.4 | 2.779", "8.8 | 34.8 | 146.5 | 5.3 | -1.6 | -1.6 | 2.846", "10.0 | 35.5 | 182.7 | 6.0 | -1.9 | -1.9 | 2.913", "12.5 | 35.7 | 255.0 | 7.3 | -2.3 | -2.3 | 3.034", "15.0 | 35.3 | 326.4 | 8.7 | -2.8 | -2.8 | 3.122", "17.5 | 34.6 | 396.4 | 10.2 | -3.2 | -3.2 | 3.202"]}, "path_PBEsol_strain_percent_and_stress_GPa": "0.0 0.02; 1.0 5.67; 2.5 13.6; 5.0 25.1; 7.5 34.2; 8.8 36.9; 9.4 37.9; 10.0 38.1; 11.2 38.8; 12.5 38.4; 15.0 38.6; 17.5 38.0", "path_RPBE_strain_percent_and_stress_GPa": "0.0 0.0; 1.0 4.85; 2.5 11.6; 5.0 21.3; 7.5 28.7; 8.8 31.0; 10.0 31.5; 12.5 32.0; 15.0 31.7; 17.5 31.0", "at_the_highest_stress_r2SCAN": {"space_group": "P-6m2 (187)", "stresses_xx_yy_zz_yz_xz_xy_GPa_tension_positive": [-0.05, -0.05, 35.7, 0.0, 0.0, 0.0], "bonds_in_the_cell_with_their_lengths_unstrained_and_here_ang": ["6 Ru–Ru: 2.64 to 3.03", "12 Ru–Ru: 2.67 to 3.00", "6 Ru–Pd: 2.68 to 3.00", "12 Ru–Ru: 2.62 to 2.70", "6 Ru–Ru: 2.62 to 2.69", "6 Ru–Ru: 2.65 to 2.67", "3 Ru–Ru: 2.71 to 2.69", "4 more sets", "6 Ru–Pd: 2.71 to 2.64", "3 Ru–Ru: 2.69 to 2.59", "3 Ru–Ru: 2.70 to 2.59"], "structure": {"cell_ang": [[5.289, 0.0, 0.0], [-2.644, 4.58, 0.0], [0.0, 0.0, 9.615]], "atoms_ang": ["Ru 1.318 0.766 3.791", "Ru 0.000 1.527 6.010", "Ru 1.318 0.766 8.228", "Ru -1.297 3.831 1.202", "Ru 0.000 3.048 3.791", "Ru -1.347 3.802 6.010", "Ru 0.000 3.048 8.228", "Ru 2.644 1.497 1.202", "Ru 3.971 0.766 3.791", "Ru 2.644 1.555 6.010", "Ru 3.971 0.766 8.228", "Ru 1.297 3.831 1.202", "Ru 2.644 3.053 3.372", "Ru 1.347 3.802 6.010", "Ru 2.644 3.053 8.647", "Pd 0.000 1.527 1.202"]}}, "notes_on_the_results": {"doubts": ["At the highest stress, r²SCAN has a state with moments of up to 0.36 μB that is 2.4 meV an atom lower. On the same structure its stress is about 34.5 GPa, against 35.7 without spin."]}, "run_times": ["r²SCAN relaxation of the crystal, in VASP, 2 runs (2 atoms): 38 to 491 s each on 16 vCPUs (AMD EPYC).", "r²SCAN relaxations of the crystal with its guest, in VASP (16 atoms): 3,255 s on 32 vCPUs (AMD EPYC).", "r²SCAN relaxations along the path, in VASP, 12 runs (16 atoms): 1,229 to 1,925 s each on 32 vCPUs (AMD EPYC, Intel Xeon).", "r²SCAN relaxations along the path, in VASP (2 atoms): 994 s on 16 vCPUs (AMD EPYC).", "r²SCAN phonons and stiffness of the unstrained crystal, in VASP (36 atoms): 9,406 s on 32 vCPUs (AMD EPYC).", "r²SCAN phonons and stiffness of the strained crystal, in VASP, 4 runs (36 atoms): 5,567 to 13,178 s each on 32 vCPUs (AMD EPYC, Intel Xeon).", "r²SCAN relaxation of the crystal, in VASP (16 atoms): 401 s on 32 vCPUs (Intel Xeon).", "r²SCAN single point at the peak, and a trial of moments, in VASP (16 atoms): 1,194 s on 32 vCPUs (AMD EPYC).", "PBEsol relaxation of the crystal, in VASP, 2 runs (16 atoms): 425 to 441 s each on 32 vCPUs (AMD EPYC).", "PBEsol relaxations along the path, in VASP, 9 runs (16 atoms): 1,251 to 1,987 s each on 32 vCPUs (AMD EPYC).", "RPBE relaxation of the crystal, in VASP, 2 runs (16 atoms): 313 to 790 s each on 32 vCPUs (AMD EPYC).", "RPBE relaxations along the path, in VASP, 9 runs (16 atoms): 1,044 to 1,871 s each on 32 vCPUs (AMD EPYC, Intel Xeon)."]}